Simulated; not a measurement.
{"formula": "Ca2Ni2Ge", "space_group": "Fdd2", "property": "orbital make-up of the electronic states", "method": {"name": "r²SCAN, with Löwdin's projections of the states", "program": "our DFT code", "known_error": "In our tests on 61 crystals, our DFT code and VASP agreed within 0.05 eV on a centre and 1 point on a share nine times in ten, but another choice of orbitals often changes a share by 10 to 60% of itself, and typically moves a centre by 0.1 eV, or by 0.3 for an early metal's d and 0.7 for a metal's p."}, "notes": ["Our DFT code projects the states on free atoms' orbitals, made orthogonal by Löwdin's method, and our own script averages over energy, so counts and shares are approximate.", "A shell's centre is the mean energy of the middle 80% of its filled states, over all its element's atoms, and its marks are the means around their 10% and 90% points. Its count includes its share of the bonds, so a formally empty shell has one too.", "Energies are from the Fermi level, and states are counted down to −12 eV, or −17 for Ge 4s and Ge 4p. A shell may have gaps between its marks, so its centre is a mean and needn't be a level. Weight in a distant band can pull a mark far out, and the centre too.", "Densities of states are of both spins, and are converged to about 5%, except beside narrow peaks and in dips. Those at the Fermi level are averaged over about 0.1 eV, so beside a steep edge they take in its tail.", "The rest of the states lies in shells that aren't named, such as most elements' outer s, or in no orbital, as between the atoms. Most metals' empty p shells aren't projected on, so their neighbours' counts and shares take in part of that weight.", "The empty d shell of Ca is projected on for the shares, and not for the counts.", "The d shell of Ca is wide enough to take in part of the neighbours' states, so its weight at the Fermi level can be too high."], "values": {"filled_shells": {"Ni 3d": {"electrons_per_atom": 9.1, "centre_eV": -1.81, "lower_mark_eV": -2.9, "upper_mark_eV": -1.0}, "Ge 4s": {"electrons_per_atom": 1.6, "centre_eV": -9.19, "lower_mark_eV": -9.9, "upper_mark_eV": -4.9}, "Ge 4p": {"electrons_per_atom": 3.7, "centre_eV": -3.22, "lower_mark_eV": -4.9, "upper_mark_eV": -0.8}}, "states_at_the_fermi_level_per_eV_per_atom": 0.37, "mean_states_per_eV_per_atom_in_ranges_from_the_fermi_level": {"−1.5 to 0 eV": 0.83, "−0.3 to 0 eV": 0.27, "0 to 0.3 eV": 0.73, "0 to 1.5 eV": 0.59}, "shares_at_the_fermi_level_percent": {"Ni 3d": 32, "Ca 3d": 25, "Ge 4p": 16, "Ge 4s": 1, "the rest": 25}, "states_at_the_fermi_level_per_eV_per_atom_of_its_element": {"Ca 3d": 0.24, "Ni 3d": 0.29, "Ge 4s": 0.025, "Ge 4p": 0.3}}, "structure": {"cell": {"a": 9.313, "b": 14.908, "c": 5.494}, "sites": [["Ca", "16b", 0.0827, 0.202, 0], ["Ni", "16b", 0.0925, 0.1272, 0.4955], ["Ge", "8a", 0, 0, 0.2787]], "relaxed_in": "r²SCAN", "starting_structure": "a guess, made by putting other elements into another crystal's structure, and relaxing or resizing it with learned potentials"}, "ground_state": {"method": "r²SCAN", "program": "our DFT code", "energy_above_hull_meV_per_atom": 35, "magnetic_order": "none"}, "notes_on_the_results": {"notes": ["Within 1.5 eV of the Fermi level the density of states, per eV and atom and averaged over about 0.1 eV, is highest (1.72) at −1.20 eV. It stays above half of that from −2.43 to −0.88 eV, which reaches beyond those 1.5 eV. Within 1.5 eV of the Fermi level it is lowest (0.25) at −0.15 eV."]}, "run_times": {"this_property": ["Our DFT code, r²SCAN single point with density of states, 2 runs (10 atoms, 8×8×8 k-mesh, 15×15×15 k-mesh for the density of states): 87 to 92 s each on 16 vCPUs (AMD EPYC).", "Of these, the runs added for the analysis of the shells (methods run: r²SCAN) used 25 vCPU-minutes.", "Of these, the runs added for the analysis of the Fermi level (methods run: r²SCAN) used 23 vCPU-minutes.", "A calculation may also rest on runs that weren't added for it."]}}